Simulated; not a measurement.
{"film": "Ni2Si", "about": "The clean faces of a conductor for atomic layer deposition.", "method": "Plane-wave PAW DFT, with no Hubbard U or spin–orbit coupling. rev-vdW-DF2 made the structures, and the other functionals are single points on those. Each energy had a search for lower electronic states, and is extrapolated to no smearing. optB88-vdW is close kin to rev-vdW-DF2, so their agreement shows little, and RPBE has no dispersion, which leaves layered and molecular crystals strained or unbound. Each slab is at least 12 Å thick, with the same ending on both sides and its middle held, and was shaken and relaxed in the face's smallest cell, so no larger reconstruction was searched. optB88-vdW and RPBE have spin on a slab only where rev-vdW-DF2 found a moment. Only up to nine faces with the smallest cells were tried, and none whose two sides can't be alike. Surface energies are at the middle of the range of chemical potentials, whose limits are where the film lies beside its neighbours among the solids that were calculated, by each functional's static energies. The indices are those of a cell with sides of 5.016, 3.715 and 7.040 Å.", "lab_check": "These surface energies and work functions haven't been checked against measurements.", "crystal_in_rev-vdW-DF2": {"space_group": "Pnma (62)", "cell_of_the_indices": {"a_Å": 5.016, "b_Å": 3.715, "c_Å": 7.04, "alpha": 90.0, "beta": 90.0, "gamma": 90.0}}, "Si-poor_and_rich_neighbours": {"rev-vdW-DF2": ["Ni3Si", "NiSi"], "r²SCAN+rVV10": ["Ni3Si", "NiSi"], "optB88-vdW": ["Ni31Si12", "NiSi"], "RPBE": ["Ni31Si12", "NiSi"]}, "faces": [{"face": "(100), ending 6", "outer_planes_as_cut_with_their_depths_in_Å": "Ni 0.0; Ni 0.6; Si 0.9; Si 1.2", "cell_in_Å²": 26.2, "surface_energy_in_J/m²": {"rev-vdW-DF2": 2.01, "r²SCAN+rVV10": 2.28, "optB88-vdW": 1.81, "RPBE": 1.55}, "work_function_in_eV": {"rev-vdW-DF2": 5.01, "r²SCAN+rVV10": 4.89, "optB88-vdW": 5.03, "RPBE": 4.64}, "largest_move_in_rev-vdW-DF2_in_Å": 0.47}, {"face": "(100), ending 1", "outer_planes_as_cut_with_their_depths_in_Å": "Ni 0.0; Si 0.2; Si 0.6; Ni 0.8", "cell_in_Å²": 26.2, "surface_energy_in_J/m²": {"rev-vdW-DF2": 2.03, "r²SCAN+rVV10": 2.24, "optB88-vdW": 1.88, "RPBE": 1.64}, "rev-vdW-DF2_at_the_Si-poor_and_rich_limits": [2.16, 1.9], "work_function_in_eV": {"rev-vdW-DF2": 4.82, "r²SCAN+rVV10": 4.73, "optB88-vdW": 4.84, "RPBE": 4.49}, "largest_move_in_rev-vdW-DF2_in_Å": 0.31}, {"face": "(101), ending 10", "outer_planes_as_cut_with_their_depths_in_Å": "Si 0.0; Ni 0.3; Ni 0.6; Ni 0.7", "cell_in_Å²": 32.1, "surface_energy_in_J/m²": {"rev-vdW-DF2": 2.07, "r²SCAN+rVV10": 2.36, "optB88-vdW": 1.88, "RPBE": 1.6}, "work_function_in_eV": {"rev-vdW-DF2": 5.11, "r²SCAN+rVV10": 5.02, "optB88-vdW": 5.13, "RPBE": 4.77}, "largest_move_in_rev-vdW-DF2_in_Å": 0.33}, {"face": "(102), ending 6", "outer_planes_as_cut_with_their_depths_in_Å": "Ni 0.0; Ni 0.5; Si 0.7; Si 0.8", "cell_in_Å²": 45.5, "surface_energy_in_J/m²": {"rev-vdW-DF2": 2.07, "r²SCAN+rVV10": 2.3, "optB88-vdW": 1.91, "RPBE": 1.65}, "rev-vdW-DF2_at_the_Si-poor_and_rich_limits": [2.22, 1.92], "work_function_in_eV": {"rev-vdW-DF2": 4.88, "r²SCAN+rVV10": 4.77, "optB88-vdW": 4.89, "RPBE": 4.55}, "largest_move_in_rev-vdW-DF2_in_Å": 0.31}, {"face": "(102), ending 7", "outer_planes_as_cut_with_their_depths_in_Å": "Ni 0.0; Si 0.2; Si 0.3; Si 0.4", "cell_in_Å²": 45.5, "surface_energy_in_J/m²": {"rev-vdW-DF2": 2.11, "r²SCAN+rVV10": 2.35, "optB88-vdW": 1.95, "RPBE": 1.7}, "rev-vdW-DF2_at_the_Si-poor_and_rich_limits": [2.33, 1.89], "work_function_in_eV": {"rev-vdW-DF2": 4.89, "r²SCAN+rVV10": 4.82, "optB88-vdW": 4.9, "RPBE": 4.6}, "largest_move_in_rev-vdW-DF2_in_Å": 0.34}, {"face": "(101), ending 5", "outer_planes_as_cut_with_their_depths_in_Å": "Ni 0.0; Si 0.3; Ni 0.5; Ni 0.6", "cell_in_Å²": 32.1, "surface_energy_in_J/m²": {"rev-vdW-DF2": 2.12, "r²SCAN+rVV10": 2.4, "optB88-vdW": 1.96, "RPBE": 1.65}, "work_function_in_eV": {"rev-vdW-DF2": 5.09, "r²SCAN+rVV10": 4.96, "optB88-vdW": 5.1, "RPBE": 4.71}, "largest_move_in_rev-vdW-DF2_in_Å": 0.36}, {"face": "(101), ending 6", "outer_planes_as_cut_with_their_depths_in_Å": "Si 0.0; Ni 0.2; Ni 0.3; Ni 0.7", "cell_in_Å²": 32.1, "surface_energy_in_J/m²": {"rev-vdW-DF2": 2.12, "r²SCAN+rVV10": 2.37, "optB88-vdW": 1.95, "RPBE": 1.67}, "rev-vdW-DF2_at_the_Si-poor_and_rich_limits": [2.23, 2.02], "work_function_in_eV": {"rev-vdW-DF2": 4.92, "r²SCAN+rVV10": 4.81, "optB88-vdW": 4.94, "RPBE": 4.57}, "largest_move_in_rev-vdW-DF2_in_Å": 0.4}, {"face": "(111), ending 7", "outer_planes_as_cut_with_their_depths_in_Å": "Ni 0.0; Si 0.6; Si 0.8; Ni2 1.0", "cell_in_Å²": 47.7, "surface_energy_in_J/m²": {"rev-vdW-DF2": 2.15, "r²SCAN+rVV10": 2.41, "optB88-vdW": 1.96, "RPBE": 1.71}, "rev-vdW-DF2_at_the_Si-poor_and_rich_limits": [2.29, 2.0], "work_function_in_eV": {"rev-vdW-DF2": 4.87, "r²SCAN+rVV10": 4.76, "optB88-vdW": 4.89, "RPBE": 4.53}, "largest_move_in_rev-vdW-DF2_in_Å": 0.32}, {"face": "(001), ending 4", "outer_planes_as_cut_with_their_depths_in_Å": "Si 0.0; Ni 0.4; Ni 1.2; Si 1.6", "cell_in_Å²": 18.6, "surface_energy_in_J/m²": {"rev-vdW-DF2": 2.16, "r²SCAN+rVV10": 2.44, "optB88-vdW": 1.98, "RPBE": 1.71}, "rev-vdW-DF2_at_the_Si-poor_and_rich_limits": [2.34, 1.97], "work_function_in_eV": {"rev-vdW-DF2": 5.05, "r²SCAN+rVV10": 4.99, "optB88-vdW": 5.07, "RPBE": 4.75}, "largest_move_in_rev-vdW-DF2_in_Å": 0.14}, {"face": "(111), ending 6", "outer_planes_as_cut_with_their_depths_in_Å": "Ni 0.0; Ni 0.2; Si 0.7; Si 0.9", "cell_in_Å²": 47.7, "surface_energy_in_J/m²": {"rev-vdW-DF2": 2.16, "r²SCAN+rVV10": 2.45, "optB88-vdW": 1.97, "RPBE": 1.71}, "rev-vdW-DF2_at_the_Si-poor_and_rich_limits": [2.23, 2.09], "work_function_in_eV": {"rev-vdW-DF2": 4.91, "r²SCAN+rVV10": 4.78, "optB88-vdW": 4.93, "RPBE": 4.55}, "largest_move_in_rev-vdW-DF2_in_Å": 0.51}, {"face": "(012), ending 3", "outer_planes_as_cut_with_their_depths_in_Å": "Si 0.0; Si 0.1; Ni 0.4; Ni 0.5", "cell_in_Å²": 51.3, "surface_energy_in_J/m²": {"rev-vdW-DF2": 2.16, "r²SCAN+rVV10": 2.46, "optB88-vdW": 1.99, "RPBE": 1.71}, "rev-vdW-DF2_at_the_Si-poor_and_rich_limits": [2.3, 2.03], "work_function_in_eV": {"rev-vdW-DF2": 5.11, "r²SCAN+rVV10": 5.07, "optB88-vdW": 5.13, "RPBE": 4.82}, "largest_move_in_rev-vdW-DF2_in_Å": 0.52}, {"face": "(101), ending 9", "outer_planes_as_cut_with_their_depths_in_Å": "Si 0.0; Si 0.8; Ni 1.1; Ni 1.4", "cell_in_Å²": 32.1, "surface_energy_in_J/m²": {"rev-vdW-DF2": 2.17, "r²SCAN+rVV10": 2.43, "optB88-vdW": 1.98, "RPBE": 1.79}, "rev-vdW-DF2_at_the_Si-poor_and_rich_limits": [2.38, 1.96], "work_function_in_eV": {"rev-vdW-DF2": 4.82, "r²SCAN+rVV10": 4.78, "optB88-vdW": 4.84, "RPBE": 4.56}, "largest_move_in_rev-vdW-DF2_in_Å": 0.25}, {"face": "(111), ending 8", "outer_planes_as_cut_with_their_depths_in_Å": "Si 0.0; Si 0.2; Ni2 0.4; Si 0.6", "cell_in_Å²": 47.7, "surface_energy_in_J/m²": {"rev-vdW-DF2": 2.17, "r²SCAN+rVV10": 2.43, "optB88-vdW": 1.98, "RPBE": 1.76}, "rev-vdW-DF2_at_the_Si-poor_and_rich_limits": [2.38, 1.96], "work_function_in_eV": {"rev-vdW-DF2": 4.88, "r²SCAN+rVV10": 4.83, "optB88-vdW": 4.9, "RPBE": 4.6}, "largest_move_in_rev-vdW-DF2_in_Å": 0.46}, {"face": "(102), ending 5", "outer_planes_as_cut_with_their_depths_in_Å": "Ni2 0.0; Ni 0.5; Ni 0.9; Si 1.1", "cell_in_Å²": 45.5, "surface_energy_in_J/m²": {"rev-vdW-DF2": 2.2, "r²SCAN+rVV10": 2.48, "optB88-vdW": 2.03, "RPBE": 1.72}, "work_function_in_eV": {"rev-vdW-DF2": 4.94, "r²SCAN+rVV10": 4.75, "optB88-vdW": 4.96, "RPBE": 4.53}, "largest_move_in_rev-vdW-DF2_in_Å": 0.44}, {"face": "(012), ending 2", "outer_planes_as_cut_with_their_depths_in_Å": "Ni 0.0; Ni 0.1; Si 0.3; Si 0.5", "cell_in_Å²": 51.3, "surface_energy_in_J/m²": {"rev-vdW-DF2": 2.2, "r²SCAN+rVV10": 2.51, "optB88-vdW": 2.02, "RPBE": 1.71}, "work_function_in_eV": {"rev-vdW-DF2": 5.01, "r²SCAN+rVV10": 4.89, "optB88-vdW": 5.03, "RPBE": 4.64}, "largest_move_in_rev-vdW-DF2_in_Å": 0.29}, {"face": "(010)", "outer_planes_as_cut_with_their_depths_in_Å": "Ni4Si2 0.0; Ni4Si2 1.9; Ni4Si2 3.7; Ni4Si2 5.6", "cell_in_Å²": 35.3, "surface_energy_in_J/m²": {"rev-vdW-DF2": 2.21, "r²SCAN+rVV10": 2.53, "optB88-vdW": 2.04, "RPBE": 1.72}, "work_function_in_eV": {"rev-vdW-DF2": 5.14, "r²SCAN+rVV10": 5.05, "optB88-vdW": 5.15, "RPBE": 4.79}, "largest_move_in_rev-vdW-DF2_in_Å": 0.28}, {"face": "(110), ending 3", "outer_planes_as_cut_with_their_depths_in_Å": "Ni 0.0; Ni 0.4; Si 0.5; Si 0.7", "cell_in_Å²": 43.9, "surface_energy_in_J/m²": {"rev-vdW-DF2": 2.21, "r²SCAN+rVV10": 2.53, "optB88-vdW": 2.03, "RPBE": 1.74}, "work_function_in_eV": {"rev-vdW-DF2": 5.0, "r²SCAN+rVV10": 4.88, "optB88-vdW": 5.02, "RPBE": 4.64}, "largest_move_in_rev-vdW-DF2_in_Å": 0.33}, {"face": "(110), ending 5", "outer_planes_as_cut_with_their_depths_in_Å": "Si 0.0; Si 0.2; Ni 0.4; Ni 0.7", "cell_in_Å²": 43.9, "surface_energy_in_J/m²": {"rev-vdW-DF2": 2.21, "r²SCAN+rVV10": 2.5, "optB88-vdW": 2.02, "RPBE": 1.78}, "rev-vdW-DF2_at_the_Si-poor_and_rich_limits": [2.37, 2.06], "work_function_in_eV": {"rev-vdW-DF2": 5.03, "r²SCAN+rVV10": 4.98, "optB88-vdW": 5.05, "RPBE": 4.74}, "largest_move_in_rev-vdW-DF2_in_Å": 0.4}, {"face": "(110), ending 6", "outer_planes_as_cut_with_their_depths_in_Å": "Si 0.0; Ni 0.1; Ni 0.5; Ni 0.8", "cell_in_Å²": 43.9, "surface_energy_in_J/m²": {"rev-vdW-DF2": 2.21, "r²SCAN+rVV10": 2.51, "optB88-vdW": 2.04, "RPBE": 1.73}, "work_function_in_eV": {"rev-vdW-DF2": 5.05, "r²SCAN+rVV10": 4.94, "optB88-vdW": 5.06, "RPBE": 4.7}, "largest_move_in_rev-vdW-DF2_in_Å": 0.41}, {"face": "(102), ending 9", "outer_planes_as_cut_with_their_depths_in_Å": "Si 0.0; Si 0.1; Si 0.2; Ni 0.4", "cell_in_Å²": 45.5, "surface_energy_in_J/m²": {"rev-vdW-DF2": 2.22, "r²SCAN+rVV10": 2.47, "optB88-vdW": 2.05, "RPBE": 1.8}, "rev-vdW-DF2_at_the_Si-poor_and_rich_limits": [2.37, 2.07], "work_function_in_eV": {"rev-vdW-DF2": 4.86, "r²SCAN+rVV10": 4.8, "optB88-vdW": 4.88, "RPBE": 4.58}, "largest_move_in_rev-vdW-DF2_in_Å": 0.32}, {"face": "(001), ending 3", "outer_planes_as_cut_with_their_depths_in_Å": "Ni 0.0; Si 0.6; Ni 1.0; Ni 1.9", "cell_in_Å²": 18.6, "surface_energy_in_J/m²": {"rev-vdW-DF2": 2.23, "r²SCAN+rVV10": 2.55, "optB88-vdW": 2.04, "RPBE": 1.75}, "work_function_in_eV": {"rev-vdW-DF2": 4.92, "r²SCAN+rVV10": 4.77, "optB88-vdW": 4.94, "RPBE": 4.54}, "largest_move_in_rev-vdW-DF2_in_Å": 0.17}, {"face": "(100), ending 2", "outer_planes_as_cut_with_their_depths_in_Å": "Si 0.0; Si 0.4; Ni 0.6; Ni 1.2", "cell_in_Å²": 26.2, "surface_energy_in_J/m²": {"rev-vdW-DF2": 2.25, "r²SCAN+rVV10": 2.49, "optB88-vdW": 2.09, "RPBE": 1.85}, "rev-vdW-DF2_at_the_Si-poor_and_rich_limits": [2.51, 1.99], "work_function_in_eV": {"rev-vdW-DF2": 4.9, "r²SCAN+rVV10": 4.86, "optB88-vdW": 4.91, "RPBE": 4.62}, "largest_move_in_rev-vdW-DF2_in_Å": 0.6}, {"face": "(100), ending 5", "outer_planes_as_cut_with_their_depths_in_Å": "Ni 0.0; Ni 0.4; Ni 1.1; Si 1.3", "cell_in_Å²": 26.2, "surface_energy_in_J/m²": {"rev-vdW-DF2": 2.25, "r²SCAN+rVV10": 2.58, "optB88-vdW": 2.04, "RPBE": 1.75}, "rev-vdW-DF2_at_the_Si-poor_and_rich_limits": [2.12, 2.38], "work_function_in_eV": {"rev-vdW-DF2": 4.84, "r²SCAN+rVV10": 4.61, "optB88-vdW": 4.86, "RPBE": 4.4}, "largest_move_in_rev-vdW-DF2_in_Å": 0.61, "magnetic_in": ["r²SCAN+rVV10"]}, {"face": "(110), ending 4", "outer_planes_as_cut_with_their_depths_in_Å": "Ni 0.0; Si 0.1; Si 0.4; Ni 0.5", "cell_in_Å²": 43.9, "surface_energy_in_J/m²": {"rev-vdW-DF2": 2.25, "r²SCAN+rVV10": 2.56, "optB88-vdW": 2.06, "RPBE": 1.79}, "rev-vdW-DF2_at_the_Si-poor_and_rich_limits": [2.33, 2.17], "work_function_in_eV": {"rev-vdW-DF2": 4.98, "r²SCAN+rVV10": 4.88, "optB88-vdW": 5.0, "RPBE": 4.64}, "largest_move_in_rev-vdW-DF2_in_Å": 0.29}, {"face": "(001), ending 6", "outer_planes_as_cut_with_their_depths_in_Å": "Ni 0.0; Si 0.4; Ni 1.0; Ni 1.7", "cell_in_Å²": 18.6, "surface_energy_in_J/m²": {"rev-vdW-DF2": 2.26, "r²SCAN+rVV10": 2.6, "optB88-vdW": 2.09, "RPBE": 1.76}, "work_function_in_eV": {"rev-vdW-DF2": 4.72, "r²SCAN+rVV10": 4.59, "optB88-vdW": 4.73, "RPBE": 4.36}, "largest_move_in_rev-vdW-DF2_in_Å": 0.22}, {"face": "(101), ending 8", "outer_planes_as_cut_with_their_depths_in_Å": "Ni 0.0; Si 0.3; Si 1.1; Ni 1.3", "cell_in_Å²": 32.1, "surface_energy_in_J/m²": {"rev-vdW-DF2": 2.26, "r²SCAN+rVV10": 2.51, "optB88-vdW": 2.08, "RPBE": 1.85}, "rev-vdW-DF2_at_the_Si-poor_and_rich_limits": [2.37, 2.16], "work_function_in_eV": {"rev-vdW-DF2": 4.65, "r²SCAN+rVV10": 4.53, "optB88-vdW": 4.67, "RPBE": 4.31}, "largest_move_in_rev-vdW-DF2_in_Å": 0.3}, {"face": "(011), ending 1", "outer_planes_as_cut_with_their_depths_in_Å": "Ni2 0.0; Si2 0.2; Si2 1.1; Ni2 1.2", "cell_in_Å²": 39.9, "surface_energy_in_J/m²": {"rev-vdW-DF2": 2.27, "r²SCAN+rVV10": 2.57, "optB88-vdW": 2.08, "RPBE": 1.81}, "rev-vdW-DF2_at_the_Si-poor_and_rich_limits": [2.44, 2.1], "work_function_in_eV": {"rev-vdW-DF2": 5.08, "r²SCAN+rVV10": 5.02, "optB88-vdW": 5.1, "RPBE": 4.78}, "largest_move_in_rev-vdW-DF2_in_Å": 0.47}, {"face": "(001), ending 1", "outer_planes_as_cut_with_their_depths_in_Å": "Si 0.0; Ni 0.6; Ni 1.3; Si 1.9", "cell_in_Å²": 18.6, "surface_energy_in_J/m²": {"rev-vdW-DF2": 2.29, "r²SCAN+rVV10": 2.57, "optB88-vdW": 2.12, "RPBE": 1.85}, "rev-vdW-DF2_at_the_Si-poor_and_rich_limits": [2.47, 2.1], "work_function_in_eV": {"rev-vdW-DF2": 5.09, "r²SCAN+rVV10": 5.05, "optB88-vdW": 5.11, "RPBE": 4.82}, "largest_move_in_rev-vdW-DF2_in_Å": 0.23}, {"face": "(111), ending 1", "outer_planes_as_cut_with_their_depths_in_Å": "Si 0.0; Si 0.2; Ni 0.8; Ni 0.9", "cell_in_Å²": 47.7, "surface_energy_in_J/m²": {"rev-vdW-DF2": 2.29, "r²SCAN+rVV10": 2.6, "optB88-vdW": 2.1, "RPBE": 1.86}, "rev-vdW-DF2_at_the_Si-poor_and_rich_limits": [2.36, 2.22], "work_function_in_eV": {"rev-vdW-DF2": 5.04, "r²SCAN+rVV10": 5.01, "optB88-vdW": 5.06, "RPBE": 4.77}, "largest_move_in_rev-vdW-DF2_in_Å": 0.53}, {"face": "(111), ending 9", "outer_planes_as_cut_with_their_depths_in_Å": "Si 0.0; Ni2 0.2; Si 0.4; Si 0.6", "cell_in_Å²": 47.7, "surface_energy_in_J/m²": {"rev-vdW-DF2": 2.29, "r²SCAN+rVV10": 2.6, "optB88-vdW": 2.11, "RPBE": 1.83}, "rev-vdW-DF2_at_the_Si-poor_and_rich_limits": [2.36, 2.22], "work_function_in_eV": {"rev-vdW-DF2": 4.88, "r²SCAN+rVV10": 4.8, "optB88-vdW": 4.9, "RPBE": 4.56}, "largest_move_in_rev-vdW-DF2_in_Å": 0.3}, {"face": "(102), ending 8", "outer_planes_as_cut_with_their_depths_in_Å": "Si 0.0; Si 0.1; Si 0.2; Si 0.3", "cell_in_Å²": 45.5, "surface_energy_in_J/m²": {"rev-vdW-DF2": 2.32, "r²SCAN+rVV10": 2.57, "optB88-vdW": 2.14, "RPBE": 1.95}, "rev-vdW-DF2_at_the_Si-poor_and_rich_limits": [2.62, 2.02], "work_function_in_eV": {"rev-vdW-DF2": 4.89, "r²SCAN+rVV10": 4.86, "optB88-vdW": 4.91, "RPBE": 4.63}, "largest_move_in_rev-vdW-DF2_in_Å": 0.38}, {"face": "(011), ending 3", "outer_planes_as_cut_with_their_depths_in_Å": "Si2 0.0; Ni2 0.2; Ni2 1.0; Ni2 1.4", "cell_in_Å²": 39.9, "surface_energy_in_J/m²": {"rev-vdW-DF2": 2.35, "r²SCAN+rVV10": 2.7, "optB88-vdW": 2.18, "RPBE": 1.87}, "work_function_in_eV": {"rev-vdW-DF2": 4.98, "r²SCAN+rVV10": 4.91, "optB88-vdW": 5.0, "RPBE": 4.67}, "largest_move_in_rev-vdW-DF2_in_Å": 0.21}, {"face": "(111), ending 10", "outer_planes_as_cut_with_their_depths_in_Å": "Ni2 0.0; Si 0.2; Si 0.4; Ni 1.0", "cell_in_Å²": 47.7, "surface_energy_in_J/m²": {"rev-vdW-DF2": 2.36, "r²SCAN+rVV10": 2.69, "optB88-vdW": 2.17, "RPBE": 1.86}, "rev-vdW-DF2_at_the_Si-poor_and_rich_limits": [2.28, 2.43], "work_function_in_eV": {"rev-vdW-DF2": 4.84, "r²SCAN+rVV10": 4.72, "optB88-vdW": 4.86, "RPBE": 4.49}, "largest_move_in_rev-vdW-DF2_in_Å": 0.33, "magnetic_in": ["r²SCAN+rVV10"]}, {"face": "(011), ending 2", "outer_planes_as_cut_with_their_depths_in_Å": "Si2 0.0; Si2 0.9; Ni2 1.1; Ni2 1.9", "cell_in_Å²": 39.9, "surface_energy_in_J/m²": {"rev-vdW-DF2": 2.38, "r²SCAN+rVV10": 2.68, "optB88-vdW": 2.18, "RPBE": 1.97}, "rev-vdW-DF2_at_the_Si-poor_and_rich_limits": [2.72, 2.04], "work_function_in_eV": {"rev-vdW-DF2": 4.96, "r²SCAN+rVV10": 4.96, "optB88-vdW": 4.99, "RPBE": 4.74}, "largest_move_in_rev-vdW-DF2_in_Å": 0.66}, {"face": "(011), ending 6", "outer_planes_as_cut_with_their_depths_in_Å": "Ni2 0.0; Ni2 0.9; Si2 1.0; Si2 1.9", "cell_in_Å²": 39.9, "surface_energy_in_J/m²": {"rev-vdW-DF2": 2.41, "r²SCAN+rVV10": 2.73, "optB88-vdW": 2.22, "RPBE": 1.91}, "work_function_in_eV": {"rev-vdW-DF2": 4.83, "r²SCAN+rVV10": 4.64, "optB88-vdW": 4.85, "RPBE": 4.41}, "largest_move_in_rev-vdW-DF2_in_Å": 0.26}, {"face": "(110), ending 2", "outer_planes_as_cut_with_their_depths_in_Å": "Ni 0.0; Ni 0.2; Ni 0.6; Si 0.8", "cell_in_Å²": 43.9, "surface_energy_in_J/m²": {"rev-vdW-DF2": 2.41, "r²SCAN+rVV10": 2.77, "optB88-vdW": 2.22, "RPBE": 1.89}, "rev-vdW-DF2_at_the_Si-poor_and_rich_limits": [2.33, 2.49], "work_function_in_eV": {"rev-vdW-DF2": 4.85, "r²SCAN+rVV10": 4.67, "optB88-vdW": 4.86, "RPBE": 4.44}, "largest_move_in_rev-vdW-DF2_in_Å": 0.56}, {"face": "(111), ending 5", "outer_planes_as_cut_with_their_depths_in_Å": "Ni 0.0; Ni 0.1; Ni 0.3; Ni 0.4", "cell_in_Å²": 47.7, "surface_energy_in_J/m²": {"rev-vdW-DF2": 2.41, "r²SCAN+rVV10": 2.76, "optB88-vdW": 2.23, "RPBE": 1.91}, "rev-vdW-DF2_at_the_Si-poor_and_rich_limits": [2.34, 2.48], "work_function_in_eV": {"rev-vdW-DF2": 4.89, "r²SCAN+rVV10": 4.67, "optB88-vdW": 4.91, "RPBE": 4.45}, "largest_move_in_rev-vdW-DF2_in_Å": 0.24}, {"face": "(101), ending 3", "outer_planes_as_cut_with_their_depths_in_Å": "Si 0.0; Ni 0.3; Ni 1.1; Si 1.4", "cell_in_Å²": 32.1, "surface_energy_in_J/m²": {"rev-vdW-DF2": 2.45, "r²SCAN+rVV10": 2.74, "optB88-vdW": 2.27, "RPBE": 2.01}, "rev-vdW-DF2_at_the_Si-poor_and_rich_limits": [2.55, 2.34], "work_function_in_eV": {"rev-vdW-DF2": 4.65, "r²SCAN+rVV10": 4.55, "optB88-vdW": 4.68, "RPBE": 4.34}, "largest_move_in_rev-vdW-DF2_in_Å": 0.33}, {"face": "(101), ending 4", "outer_planes_as_cut_with_their_depths_in_Å": "Ni 0.0; Ni 0.9; Si 1.1; Ni 1.4", "cell_in_Å²": 32.1, "surface_energy_in_J/m²": {"rev-vdW-DF2": 2.47, "r²SCAN+rVV10": 2.81, "optB88-vdW": 2.31, "RPBE": 1.95}, "rev-vdW-DF2_at_the_Si-poor_and_rich_limits": [2.36, 2.57], "work_function_in_eV": {"rev-vdW-DF2": 4.88, "r²SCAN+rVV10": 4.71, "optB88-vdW": 4.89, "RPBE": 4.47}, "largest_move_in_rev-vdW-DF2_in_Å": 0.31}, {"face": "(111), ending 4", "outer_planes_as_cut_with_their_depths_in_Å": "Ni 0.0; Ni 0.2; Ni 0.3; Ni 0.5", "cell_in_Å²": 47.7, "surface_energy_in_J/m²": {"rev-vdW-DF2": 2.52, "r²SCAN+rVV10": 2.89, "optB88-vdW": 2.34, "RPBE": 2.02}, "rev-vdW-DF2_at_the_Si-poor_and_rich_limits": [2.38, 2.66], "work_function_in_eV": {"rev-vdW-DF2": 4.99, "r²SCAN+rVV10": 4.79, "optB88-vdW": 5.01, "RPBE": 4.56}, "largest_move_in_rev-vdW-DF2_in_Å": 0.29}, {"face": "(012), ending 1", "outer_planes_as_cut_with_their_depths_in_Å": "Ni 0.0; Ni 0.1; Ni 0.5; Ni 0.6", "cell_in_Å²": 51.3, "surface_energy_in_J/m²": {"rev-vdW-DF2": 2.53, "r²SCAN+rVV10": 2.91, "optB88-vdW": 2.35, "RPBE": 2.0}, "rev-vdW-DF2_at_the_Si-poor_and_rich_limits": [2.4, 2.66], "work_function_in_eV": {"rev-vdW-DF2": 4.92, "r²SCAN+rVV10": 4.75, "optB88-vdW": 4.94, "RPBE": 4.53}, "largest_move_in_rev-vdW-DF2_in_Å": 0.36, "magnetic_in": ["r²SCAN+rVV10"]}, {"face": "(001), ending 2", "outer_planes_as_cut_with_their_depths_in_Å": "Ni 0.0; Ni 0.7; Si 1.3; Ni 1.7", "cell_in_Å²": 18.6, "surface_energy_in_J/m²": {"rev-vdW-DF2": 2.54, "r²SCAN+rVV10": 2.93, "optB88-vdW": 2.36, "RPBE": 2.02}, "rev-vdW-DF2_at_the_Si-poor_and_rich_limits": [2.36, 2.73], "work_function_in_eV": {"rev-vdW-DF2": 4.93, "r²SCAN+rVV10": 4.75, "optB88-vdW": 4.94, "RPBE": 4.5}, "largest_move_in_rev-vdW-DF2_in_Å": 0.28}, {"face": "(100), ending 3", "outer_planes_as_cut_with_their_depths_in_Å": "Si 0.0; Ni 0.2; Ni 0.9; Ni 1.3", "cell_in_Å²": 26.2, "surface_energy_in_J/m²": {"rev-vdW-DF2": 2.54, "r²SCAN+rVV10": 2.87, "optB88-vdW": 2.37, "RPBE": 2.08}, "work_function_in_eV": {"rev-vdW-DF2": 4.89, "r²SCAN+rVV10": 4.8, "optB88-vdW": 4.92, "RPBE": 4.56}, "largest_move_in_rev-vdW-DF2_in_Å": 0.31}, {"face": "(102), ending 4", "outer_planes_as_cut_with_their_depths_in_Å": "Ni2 0.0; Ni2 0.3; Ni 0.8; Ni 1.2", "cell_in_Å²": 45.5, "surface_energy_in_J/m²": {"rev-vdW-DF2": 2.54, "r²SCAN+rVV10": 2.91, "optB88-vdW": 2.36, "RPBE": 2.02}, "rev-vdW-DF2_at_the_Si-poor_and_rich_limits": [2.39, 2.69], "work_function_in_eV": {"rev-vdW-DF2": 5.05, "r²SCAN+rVV10": 4.86, "optB88-vdW": 5.07, "RPBE": 4.62}, "largest_move_in_rev-vdW-DF2_in_Å": 0.3}, {"face": "(102), ending 1", "outer_planes_as_cut_with_their_depths_in_Å": "Si 0.0; Ni 0.2; Ni 0.7; Ni2 1.1", "cell_in_Å²": 45.5, "surface_energy_in_J/m²": {"rev-vdW-DF2": 2.55, "r²SCAN+rVV10": 2.92, "optB88-vdW": 2.38, "RPBE": 2.02}, "rev-vdW-DF2_at_the_Si-poor_and_rich_limits": [2.4, 2.7], "work_function_in_eV": {"rev-vdW-DF2": 5.06, "r²SCAN+rVV10": 4.93, "optB88-vdW": 5.08, "RPBE": 4.68}, "largest_move_in_rev-vdW-DF2_in_Å": 0.27}, {"face": "(111), ending 2", "outer_planes_as_cut_with_their_depths_in_Å": "Si 0.0; Ni 0.6; Ni 0.7; Ni 0.9", "cell_in_Å²": 47.7, "surface_energy_in_J/m²": {"rev-vdW-DF2": 2.55, "r²SCAN+rVV10": 2.92, "optB88-vdW": 2.36, "RPBE": 2.07}, "rev-vdW-DF2_at_the_Si-poor_and_rich_limits": [2.48, 2.62], "work_function_in_eV": {"rev-vdW-DF2": 5.06, "r²SCAN+rVV10": 4.96, "optB88-vdW": 5.08, "RPBE": 4.72}, "largest_move_in_rev-vdW-DF2_in_Å": 0.48}, {"face": "(011), ending 5", "outer_planes_as_cut_with_their_depths_in_Å": "Ni2 0.0; Ni2 0.3; Ni2 1.2; Si2 1.4", "cell_in_Å²": 39.9, "surface_energy_in_J/m²": {"rev-vdW-DF2": 2.58, "r²SCAN+rVV10": 2.96, "optB88-vdW": 2.41, "RPBE": 2.07}, "rev-vdW-DF2_at_the_Si-poor_and_rich_limits": [2.41, 2.75], "work_function_in_eV": {"rev-vdW-DF2": 5.03, "r²SCAN+rVV10": 4.86, "optB88-vdW": 5.04, "RPBE": 4.61}, "largest_move_in_rev-vdW-DF2_in_Å": 0.33}, {"face": "(110), ending 1", "outer_planes_as_cut_with_their_depths_in_Å": "Ni 0.0; Ni 0.4; Ni 0.6; Ni 1.0", "cell_in_Å²": 43.9, "surface_energy_in_J/m²": {"rev-vdW-DF2": 2.59, "r²SCAN+rVV10": 2.98, "optB88-vdW": 2.4, "RPBE": 2.07}, "rev-vdW-DF2_at_the_Si-poor_and_rich_limits": [2.44, 2.75], "work_function_in_eV": {"rev-vdW-DF2": 4.84, "r²SCAN+rVV10": 4.64, "optB88-vdW": 4.86, "RPBE": 4.41}, "largest_move_in_rev-vdW-DF2_in_Å": 0.36}, {"face": "(111), ending 3", "outer_planes_as_cut_with_their_depths_in_Å": "Ni 0.0; Ni 0.2; Ni 0.3; Ni 0.4", "cell_in_Å²": 47.7, "surface_energy_in_J/m²": {"rev-vdW-DF2": 2.64, "r²SCAN+rVV10": 3.05, "optB88-vdW": 2.46, "RPBE": 2.11}, "rev-vdW-DF2_at_the_Si-poor_and_rich_limits": [2.43, 2.86], "work_function_in_eV": {"rev-vdW-DF2": 4.98, "r²SCAN+rVV10": 4.78, "optB88-vdW": 4.99, "RPBE": 4.54}, "largest_move_in_rev-vdW-DF2_in_Å": 0.33}, {"face": "(101), ending 7", "outer_planes_as_cut_with_their_depths_in_Å": "Ni 0.0; Ni 0.1; Ni 0.4; Si 0.7", "cell_in_Å²": 32.1, "surface_energy_in_J/m²": {"rev-vdW-DF2": 2.65, "r²SCAN+rVV10": 3.02, "optB88-vdW": 2.43, "RPBE": 2.15}, "rev-vdW-DF2_at_the_Si-poor_and_rich_limits": [2.54, 2.75], "work_function_in_eV": {"rev-vdW-DF2": 4.72, "r²SCAN+rVV10": 4.53, "optB88-vdW": 4.74, "RPBE": 4.3}, "largest_move_in_rev-vdW-DF2_in_Å": 0.55}, {"face": "(101), ending 2", "outer_planes_as_cut_with_their_depths_in_Å": "Ni 0.0; Ni 0.1; Si 0.3; Ni 0.6", "cell_in_Å²": 32.1, "surface_energy_in_J/m²": {"rev-vdW-DF2": 2.71, "r²SCAN+rVV10": 3.09, "optB88-vdW": 2.53, "RPBE": 2.21}, "rev-vdW-DF2_at_the_Si-poor_and_rich_limits": [2.6, 2.82], "work_function_in_eV": {"rev-vdW-DF2": 4.89, "r²SCAN+rVV10": 4.73, "optB88-vdW": 4.91, "RPBE": 4.5}, "largest_move_in_rev-vdW-DF2_in_Å": 0.23}, {"face": "(001), ending 5", "outer_planes_as_cut_with_their_depths_in_Å": "Ni 0.0; Ni 0.9; Si 1.2; Ni 1.9", "cell_in_Å²": 18.6, "surface_energy_in_J/m²": {"rev-vdW-DF2": 2.73, "r²SCAN+rVV10": 3.14, "optB88-vdW": 2.53, "RPBE": 2.19}, "rev-vdW-DF2_at_the_Si-poor_and_rich_limits": [2.55, 2.91], "work_function_in_eV": {"rev-vdW-DF2": 4.61, "r²SCAN+rVV10": 4.37, "optB88-vdW": 4.64, "RPBE": 4.17}, "largest_move_in_rev-vdW-DF2_in_Å": 0.28}, {"face": "(101), ending 1", "outer_planes_as_cut_with_their_depths_in_Å": "Ni 0.0; Ni 0.3; Ni 0.4; Si 0.7", "cell_in_Å²": 32.1, "surface_energy_in_J/m²": {"rev-vdW-DF2": 2.74, "r²SCAN+rVV10": 3.16, "optB88-vdW": 2.54, "RPBE": 2.21}, "rev-vdW-DF2_at_the_Si-poor_and_rich_limits": [2.53, 2.95], "work_function_in_eV": {"rev-vdW-DF2": 4.98, "r²SCAN+rVV10": 4.81, "optB88-vdW": 5.0, "RPBE": 4.57}, "largest_move_in_rev-vdW-DF2_in_Å": 0.26}, {"face": "(102), ending 3", "outer_planes_as_cut_with_their_depths_in_Å": "Ni 0.0; Ni2 0.5; Ni 0.7; Ni 0.8", "cell_in_Å²": 45.5, "surface_energy_in_J/m²": {"rev-vdW-DF2": 2.76, "r²SCAN+rVV10": 3.19, "optB88-vdW": 2.58, "RPBE": 2.22}, "rev-vdW-DF2_at_the_Si-poor_and_rich_limits": [2.54, 2.99], "work_function_in_eV": {"rev-vdW-DF2": 4.86, "r²SCAN+rVV10": 4.66, "optB88-vdW": 4.88, "RPBE": 4.43}, "largest_move_in_rev-vdW-DF2_in_Å": 0.32, "magnetic_in": ["r²SCAN+rVV10"]}, {"face": "(100), ending 4", "outer_planes_as_cut_with_their_depths_in_Å": "Ni 0.0; Ni 0.6; Ni 1.1; Ni 1.7", "cell_in_Å²": 26.2, "surface_energy_in_J/m²": {"rev-vdW-DF2": 2.86, "r²SCAN+rVV10": 3.27, "optB88-vdW": 2.65, "RPBE": 2.33}, "rev-vdW-DF2_at_the_Si-poor_and_rich_limits": [2.6, 3.12], "work_function_in_eV": {"rev-vdW-DF2": 4.78, "r²SCAN+rVV10": 4.45, "optB88-vdW": 4.8, "RPBE": 4.34}, "largest_move_in_rev-vdW-DF2_in_Å": 0.35, "magnetic_in": ["r²SCAN+rVV10"]}, {"face": "(102), ending 2", "outer_planes_as_cut_with_their_depths_in_Å": "Ni 0.0; Ni 0.5; Ni2 0.9; Ni2 1.2", "cell_in_Å²": 45.5, "surface_energy_in_J/m²": {"rev-vdW-DF2": 3.09, "r²SCAN+rVV10": 3.56, "optB88-vdW": 2.9, "RPBE": 2.53}, "rev-vdW-DF2_at_the_Si-poor_and_rich_limits": [2.79, 3.39], "work_function_in_eV": {"rev-vdW-DF2": 4.81, "r²SCAN+rVV10": 4.57, "optB88-vdW": 4.84, "RPBE": 4.37}, "largest_move_in_rev-vdW-DF2_in_Å": 0.29, "magnetic_in": ["r²SCAN+rVV10"]}, {"face": "(011), ending 4", "outer_planes_as_cut_with_their_depths_in_Å": "Ni2 0.0; Ni2 0.9; Ni2 1.2; Ni2 2.0", "cell_in_Å²": 39.9, "surface_energy_in_J/m²": {"rev-vdW-DF2": 3.25, "r²SCAN+rVV10": 3.74, "optB88-vdW": 3.06, "RPBE": 2.69}, "rev-vdW-DF2_at_the_Si-poor_and_rich_limits": [2.91, 3.59], "work_function_in_eV": {"rev-vdW-DF2": 4.59, "r²SCAN+rVV10": 4.33, "optB88-vdW": 4.62, "RPBE": 4.14}, "largest_move_in_rev-vdW-DF2_in_Å": 0.3, "magnetic_in": ["r²SCAN+rVV10"]}], "lowest": {"rev-vdW-DF2": "(100), ending 6", "r²SCAN+rVV10": "(100), ending 1", "optB88-vdW": "(100), ending 6", "RPBE": "(100), ending 6"}, "lowest_slab_in_rev-vdW-DF2": {"cell": {"a_Å": 3.715, "b_Å": 7.04, "c_Å": 26.0, "alpha": 90.0, "beta": 90.0, "gamma": 90.0}, "fractional_positions": "Ni 0.7500 0.1948 0.2381; Ni 0.7500 0.5537 0.2646; Si 0.7500 0.8808 0.2630; Si 0.2500 0.3700 0.2606; Ni 0.2500 0.0541 0.2884; Ni 0.2500 0.7096 0.3104; Ni 0.7500 0.2907 0.3297; Ni 0.7500 0.9342 0.3524; Si 0.7500 0.6072 0.3580; Si 0.2500 0.1168 0.3735; Ni 0.2500 0.4404 0.3845; Ni 0.2500 0.7962 0.4081; Ni 0.7500 0.2035 0.4237; Ni 0.7500 0.5607 0.4485; Si 0.7500 0.8857 0.4572; Si 0.2500 0.3857 0.4711; Ni 0.2500 0.0607 0.4798; Ni 0.2500 0.7035 0.5046; Ni 0.7500 0.2964 0.5203; Ni 0.7500 0.9405 0.5438; Si 0.7500 0.6169 0.5548; Si 0.2499 0.1073 0.5703; Ni 0.2500 0.4344 0.5760; Ni 0.2500 0.7909 0.5986; Ni 0.7499 0.2095 0.6180; Ni 0.7500 0.5541 0.6399; Si 0.7499 0.8700 0.6678; Si 0.2500 0.3808 0.6654; Ni 0.2499 0.0537 0.6637; Ni 0.2500 0.6948 0.6902"}, "run_times": ["rev-vdW-DF2 relaxation of a slab, 57 runs (22 to 66 atoms): 27 to 149 s each on 16 vCPUs (AMD EPYC).", "rev-vdW-DF2 single point, with a search for lower electronic states, 57 runs (22 to 66 atoms): 60 to 371 s each on 16 vCPUs (AMD EPYC).", "r²SCAN+rVV10 single point, with a search for lower electronic states, 57 runs (22 to 66 atoms): 105 to 1,241 s each on 16 vCPUs (AMD EPYC).", "optB88-vdW single point, with a search for lower electronic states, 57 runs (22 to 66 atoms): 16 to 74 s each on 16 vCPUs (AMD EPYC).", "RPBE single point, with a search for lower electronic states, 57 runs (22 to 66 atoms): 12 to 67 s each on 16 vCPUs (AMD EPYC)."]}